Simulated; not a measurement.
{"material": "Pnma LaYO₃(100) on Pnma PbBi₂S₄(001)", "family": "junctions of semiconductors and insulators", "design": {"substrate": "PbBi2S4", "film": "LaYO3", "fit": 1}, "method": "One abrupt interface between two stoichiometric slabs in vacuum, at 0 K, with the film strained to the substrate. Indices are on the axes of each space group's standard setting. Each crystal was relaxed beforehand in r²SCAN+rVV10 in VASP. The learned potential PET-MAD ranked its faces and endings, and with D3 chose the arrangement, and but for magnetic metals and some other magnets set the film's thinning and inner displacements and each slab's far face, which DFT holds as they are. r²SCAN+rVV10 in our DFT code (PAW, 480 eV, dipole correction) relaxed up to 6 Å on each side of the interface, and the same atoms of each slab alone, for up to three pairs of endings. The values are those of the pair with the highest work of separation less the cost of its two cuts, which is the potential's less what the bare slabs gain in DFT. Band edges are those of the unstrained bulk crystals in HSE06, plus any spin–orbit shift, lined up by the atoms' potentials in each slab's middle, and followed to the interface along any field there. The spin–orbit shifts of PbBi₂S₄ are HSE06's own, on that build. They're how far the whole zone's edges move, against the mean potential, when the coupling is turned on. The spin–orbit shifts of LaYO₃ are from r²SCAN in VASP.", "check_against_measurements": {"summary": "The valence offsets were compared with published measurements on 103 pairs, whatever face was measured, and the conduction offsets on 40, many of them derived from measured gaps. They were 0.91 and 0.93 eV off (root mean square). Half of the valence offsets were within 0.38 eV, but 19 missed by over 1 eV, and the worst by 3.9 eV. Sorted afterwards, those with a face that is said to be made neutral by a partly filled plane, or with a warning of a field, did no better than predicting no change, and those with a gap of over 6 eV were about 1.2 eV off. The work and the dipole are unchecked. About a fifth of the library was added after this comparison: most of its magnets, ordered alloys and semimetals, every crystal of over 24 atoms, and those with Pr, Nd or a noble gas.", "properties": {"valence offset": {"bar": "missed, with a mean error in a change of 0.92 eV, against a bar of 0.35 and 1.76 for predicting no change", "least_change_taken_as_resolved": "0.95 eV"}, "conduction offset": {"bar": "missed, with a mean error in a change of 0.70 eV, against a bar of 0.35 and 1.42 for predicting no change", "least_change_taken_as_resolved": "0.95 eV"}}}, "warnings": ["Only those faces of PbBi₂S₄ that have small cells were tried, so it may have one of lower energy.", "Nothing tests how far the two crystals would react in time, or whether this interface could be grown. Other faces, endings or oxygen contents can give very different values."], "caution": "Some of these results are doubtful; see the notes after them.", "substrate": {"formula": "PbBi2S4", "space_group": "Pnma", "lattice_lengths_A": [11.753, 4.082, 14.526], "face": "(001)", "cells_in_the_ending": 1, "outer_planes_before_relaxing": "S₂, Pb at 0.9 Å, Bi₂S at 1.7 Å, S at 2.9 Å", "on_the_relaxed_bare_face": "each element's outermost atom lies at a depth of 0.0 Å for S, 1.2 Å for Pb and 1.4 Å for Bi", "hse06_gap_eV": 1.12, "r2scan_rvv10_gap_without_spin_orbit_coupling_eV": 1.34, "spin_orbit_coupling_included": true, "bare_ionisation_energy_eV": 6.29, "bare_electron_affinity_eV": 5.17}, "film": {"formula": "LaYO3", "space_group": "Pnma", "lattice_lengths_A": [6.075, 8.487, 5.868], "face": "(100)", "cells_in_the_ending": 1, "outer_planes_before_relaxing": "O₂, LaO at 0.8 Å, Y₂ at 1.2 Å, LaO at 1.5 Å", "on_the_relaxed_bare_face": "each element's outermost atom lies at a depth of 0.0 Å for O, 0.6 Å for La and 0.9 Å for Y", "note": "The lattice lengths are the unstrained crystal's, and the bare levels the strained film's.", "hse06_gap_eV": 6.29, "r2scan_rvv10_gap_without_spin_orbit_coupling_eV": 4.99, "spin_orbit_coupling_included": true, "bare_ionisation_energy_eV": 6.67, "bare_electron_affinity_eV": 0.38}, "fit": "2 cells of LaYO₃(100) on 2 of PbBi₂S₄(001), with [010] along [010], in 95.9 Å² and 232 atoms; the film is strained by +0.1% and −3.8% in the plane and +1.6% along its normal", "values": {"valence_offset_eV": -1.69, "conduction_offset_eV": 3.49, "work_of_separation_J_per_m2": 0.97, "shortest_distance_across_A": 2.29, "interface_dipole_eV": -1.3, "alignment": "straddling (type I), with the lower conduction edge in PbBi₂S₄ and the higher valence edge in PbBi₂S₄"}, "standard_errors": {}, "definitions": {"valence_offset_eV": "The film's valence edge less the substrate's.", "conduction_offset_eV": "The film's conduction edge less the substrate's.", "work_of_separation_J_per_m2": "The energy to part the interface into two relaxed slabs, with the film still strained.", "shortest_distance_across_A": "The shortest distance between an atom of the substrate and one of the film.", "interface_dipole_eV": "How far joining raises the film's levels against the substrate's, from where a common vacuum level puts them."}, "search": ["the learned potential PET-MAD, with D3's dispersion, relaxed 32 placings, and has a work of separation of 1.03 J/m² for this one", "PbBi₂S₄ ends, before relaxing and in one cell of its face, in S₂, Pb at 0.9 Å, Bi₂S at 1.7 Å, S at 2.9 Å", "LaYO₃ ends, before relaxing and in one cell of its face, in O₂, LaO at 0.8 Å, Y₂ at 1.2 Å, LaO at 1.5 Å"], "other_endings": [], "bonding": "shortest distance across 2.29 Å (O–Bi, the film's atom first); contacts within 1.17 times their covalent radii and 0.7 Å of both atoms' shortest: O–Bi 2.1 per nm² at 2.29 Å, O–Pb 2.1 per nm² at 2.31–2.32 Å, Y–S 4.2 per nm² at 2.89–3.08 Å, La–S 4.2 per nm² at 3.03–3.51 Å", "structure": {"cell_A": [[8.163, 0.0, 0.0], [0.0, 11.753, 0.0], [0.0, 0.0, 60.48]], "symbols": "S S Pb Bi Bi S S S S Bi Bi Pb S S S S Pb Bi Bi S S S S Bi Bi Pb S S S S Pb Bi Bi S S S S Bi Bi Pb S S S S Pb Bi Bi S S S S Bi Bi Pb S S S S Pb Bi Bi S S S S Bi Bi Pb S S S S Pb Bi Bi S S S S Bi Bi Pb S S S S Pb Bi Bi S S S S Bi Bi Pb S S S S Pb Bi Bi S S S S Bi Bi Pb S S O O O La Y Y La O O O O O O La Y Y La O O O O O O La Y Y La O O O O O O La Y Y La O O O O O O La Y Y La O O O O O O La Y Y La O O O O O O La Y Y La O O O O O O La Y Y La O O O O O O La Y Y La O O O O O O La Y Y La O O O O O O La Y Y La O O O O O O La Y Y La O O O", "substrate_atoms": 112, "positions_from_the_learned_potential_A": [[1.02, 11.45, 6.86], [3.06, 3.12, 7.11], [1.02, 8.9, 8.06], [3.06, 0.8, 8.26], [1.03, 4.33, 8.62], [3.06, 6.43, 8.57], [3.06, 9.72, 9.82], [1.02, 1.96, 10.19], [1.02, 5.21, 11.33], [3.06, 6.98, 11.23], [1.02, 10.94, 11.65], [3.06, 2.91, 12.19], [1.02, 8.67, 12.89], [3.06, 0.21, 13.08], [3.06, 6.08, 14.15], [1.02, 2.8, 14.34], [3.06, 8.79, 15.03], [1.02, 5.08, 15.66], [3.06, 1.2, 15.83], [1.02, 11.13, 15.92], [1.02, 7.81, 17.07], [3.06, 3.94, 17.42], [3.06, 0.63, 18.57], [1.02, 10.55, 18.66], [3.06, 6.67, 18.82], [1.02, 2.96, 19.46], [3.06, 8.95, 20.15], [1.02, 5.67, 20.34], [1.02, 11.55, 21.41], [3.06, 3.08, 21.6], [1.02, 8.84, 22.29], [3.06, 0.79, 22.93], [1.02, 4.68, 23.09], [3.06, 6.5, 23.18], [3.06, 9.82, 24.33], [1.02, 1.93, 24.69], [1.02, 5.25, 25.83], [3.06, 7.08, 25.92], [1.02, 10.96, 26.09], [3.06, 2.91, 26.72], [1.02, 8.67, 27.41], [3.06, 0.21, 27.61], [3.06, 6.08, 28.67], [1.02, 2.8, 28.86], [3.06, 8.79, 29.56], [1.01, 5.09, 30.15], [3.06, 1.2, 31.07], [0.97, 11.38, 31.23], [1.09, 7.73, 31.38], [3.05, 4.25, 32.12], [3.06, 1.29, 33.83], [1.02, 10.9, 34.26], [3.05, 6.86, 33.09], [1.04, 3.39, 34.11], [3.04, 9.3, 34.09], [0.85, 6.25, 34.85], [5.1, 11.45, 6.86], [7.14, 3.12, 7.11], [5.11, 8.9, 8.06], [7.14, 0.8, 8.26], [5.11, 4.33, 8.62], [7.14, 6.43, 8.57], [7.14, 9.72, 9.82], [5.1, 1.96, 10.19], [5.1, 5.21, 11.33], [7.15, 6.98, 11.23], [5.1, 10.94, 11.65], [7.14, 2.91, 12.19], [5.1, 8.67, 12.89], [7.14, 0.21, 13.08], [7.14, 6.08, 14.15], [5.1, 2.8, 14.34], [7.14, 8.79, 15.03], [5.1, 5.08, 15.66], [7.14, 1.2, 15.83], [5.1, 11.13, 15.92], [5.1, 7.81, 17.07], [7.14, 3.94, 17.42], [7.14, 0.63, 18.57], [5.1, 10.55, 18.66], [7.14, 6.67, 18.82], [5.1, 2.96, 19.46], [7.14, 8.95, 20.15], [5.1, 5.67, 20.34], [5.1, 11.55, 21.41], [7.14, 3.08, 21.6], [5.1, 8.84, 22.29], [7.14, 0.79, 22.93], [5.1, 4.68, 23.09], [7.14, 6.5, 23.18], [7.14, 9.82, 24.33], [5.1, 1.93, 24.69], [5.1, 5.25, 25.83], [7.14, 7.08, 25.92], [5.1, 10.96, 26.09], [7.14, 2.91, 26.72], [5.1, 8.67, 27.41], [7.14, 0.21, 27.61], [7.14, 6.08, 28.67], [5.1, 2.8, 28.86], [7.14, 8.79, 29.56], [5.11, 5.09, 30.14], [7.15, 1.35, 30.17], [5.15, 11.37, 31.24], [5.02, 7.73, 31.38], [7.15, 3.96, 31.92], [7.11, 1.13, 35.3], [5.07, 10.9, 34.23], [7.13, 6.83, 33.07], [5.07, 3.39, 34.11], [7.14, 9.22, 34.2], [5.27, 6.25, 34.86], [0.85, 1.08, 53.62], [5.21, 1.08, 53.62], [7.11, 9.98, 53.24], [3.03, 7.7, 53.02], [5.17, 10.84, 52.71], [0.88, 10.84, 52.71], [7.11, 1.94, 52.61], [3.03, 11.33, 52.51], [1.55, 8.97, 51.57], [4.5, 8.97, 51.57], [0.48, 11.75, 50.81], [5.56, 11.74, 50.81], [7.11, 8.56, 50.15], [3.03, 10.58, 50.07], [5.08, 7.77, 49.72], [0.98, 7.77, 49.72], [7.1, 10.75, 49.32], [3.03, 1.11, 49.36], [1.53, 9.57, 48.52], [4.54, 9.59, 48.53], [0.45, 0.77, 47.79], [5.61, 0.76, 47.8], [7.11, 9.89, 47.01], [3.03, 7.82, 46.95], [5.07, 10.68, 46.61], [0.99, 10.68, 46.62], [7.12, 1.79, 46.29], [3.03, 11.47, 46.22], [1.52, 8.84, 45.45], [4.53, 8.86, 45.43], [0.45, 0.04, 44.71], [5.61, 0.03, 44.7], [7.11, 8.53, 43.92], [3.04, 10.61, 43.86], [5.07, 7.75, 43.53], [0.99, 7.75, 43.53], [7.11, 10.76, 43.2], [3.03, 1.08, 43.14], [1.53, 9.57, 42.35], [4.54, 9.59, 42.36], [0.45, 0.77, 41.62], [5.61, 0.76, 41.63], [7.11, 9.87, 40.79], [3.03, 7.82, 40.69], [5.07, 10.69, 40.49], [0.99, 10.69, 40.49], [7.11, 1.82, 40.16], [3.03, 11.44, 40.09], [1.5, 8.89, 39.19], [4.59, 8.89, 39.19], [0.38, 0.16, 38.71], [5.63, 0.15, 38.68], [7.12, 8.35, 37.7], [3.05, 10.67, 37.77], [5.02, 7.86, 37.22], [1.06, 7.88, 37.22], [7.11, 10.64, 37.35], [3.02, 1.07, 37.18], [1.15, 10.09, 36.42], [4.93, 10.07, 36.41], [0.85, 6.96, 53.62], [5.21, 6.96, 53.62], [7.11, 4.1, 53.24], [3.03, 1.83, 53.02], [5.17, 4.97, 52.71], [0.88, 4.97, 52.71], [7.11, 7.82, 52.61], [3.03, 5.46, 52.51], [1.55, 3.1, 51.57], [4.5, 3.1, 51.57], [0.48, 5.87, 50.81], [5.56, 5.87, 50.81], [7.11, 2.68, 50.15], [3.03, 4.7, 50.07], [5.08, 1.9, 49.72], [0.98, 1.9, 49.72], [7.1, 4.87, 49.32], [3.03, 6.99, 49.36], [1.53, 3.69, 48.52], [4.54, 3.71, 48.53], [0.45, 6.64, 47.79], [5.61, 6.64, 47.8], [7.11, 4.02, 47.01], [3.03, 1.94, 46.95], [5.07, 4.81, 46.61], [0.99, 4.81, 46.62], [7.12, 7.67, 46.29], [3.03, 5.59, 46.22], [1.52, 2.96, 45.45], [4.53, 2.98, 45.43], [0.45, 5.92, 44.71], [5.61, 5.9, 44.7], [7.11, 2.66, 43.92], [3.04, 4.74, 43.86], [5.07, 1.87, 43.53], [0.99, 1.87, 43.53], [7.11, 4.88, 43.2], [3.03, 6.96, 43.14], [1.53, 3.69, 42.35], [4.54, 3.71, 42.36], [0.45, 6.64, 41.62], [5.61, 6.64, 41.63], [7.11, 4.11, 40.85], [3.02, 1.94, 40.78], [5.07, 4.82, 40.42], [0.99, 4.83, 40.43], [7.11, 7.62, 40.04], [3.03, 5.61, 40.03], [1.52, 2.97, 39.31], [4.51, 2.98, 39.3], [0.49, 5.99, 38.47], [5.6, 5.99, 38.48], [7.1, 2.77, 37.96], [3.01, 4.83, 37.62], [5.04, 1.91, 37.45], [1.0, 1.89, 37.46], [7.12, 4.84, 37.09], [3.04, 7.07, 37.23], [1.28, 3.76, 36.4], [4.74, 3.76, 36.38]], "relaxed_positions_A": [[1.02, 11.45, 6.86], [3.06, 3.12, 7.11], [1.02, 8.9, 8.06], [3.06, 0.8, 8.26], [1.03, 4.33, 8.62], [3.06, 6.43, 8.57], [3.06, 9.72, 9.82], [1.02, 1.96, 10.19], [1.02, 5.21, 11.33], [3.06, 6.98, 11.23], [1.02, 10.94, 11.65], [3.06, 2.91, 12.19], [1.02, 8.67, 12.89], [3.06, 0.21, 13.08], [3.06, 6.08, 14.15], [1.02, 2.8, 14.34], [3.06, 8.79, 15.03], [1.02, 5.08, 15.66], [3.06, 1.2, 15.83], [1.02, 11.13, 15.92], [1.02, 7.81, 17.07], [3.06, 3.94, 17.42], [3.06, 0.63, 18.57], [1.02, 10.55, 18.66], [3.06, 6.67, 18.82], [1.02, 2.96, 19.46], [3.06, 8.95, 20.15], [1.02, 5.67, 20.34], [1.02, 11.55, 21.41], [3.06, 3.08, 21.6], [1.02, 8.84, 22.29], [3.06, 0.79, 22.93], [1.02, 4.68, 23.09], [3.06, 6.5, 23.18], [3.06, 9.82, 24.33], [1.02, 1.93, 24.69], [1.02, 5.25, 25.83], [3.06, 7.08, 25.92], [1.02, 10.96, 26.09], [3.06, 2.91, 26.72], [1.02, 8.67, 27.41], [3.06, 0.21, 27.61], [3.06, 6.08, 28.67], [1.02, 2.8, 28.86], [3.06, 8.79, 29.56], [1.01, 5.08, 30.15], [3.06, 1.19, 31.1], [0.96, 11.36, 31.24], [1.09, 7.73, 31.37], [3.06, 4.21, 32.12], [3.06, 1.27, 33.86], [1.01, 10.87, 34.27], [3.06, 6.85, 33.08], [1.03, 3.38, 34.13], [3.04, 9.25, 34.14], [0.84, 6.23, 34.85], [5.1, 11.45, 6.86], [7.14, 3.12, 7.11], [5.11, 8.9, 8.06], [7.14, 0.8, 8.26], [5.11, 4.33, 8.62], [7.14, 6.43, 8.57], [7.14, 9.72, 9.82], [5.1, 1.96, 10.19], [5.1, 5.21, 11.33], [7.15, 6.98, 11.23], [5.1, 10.94, 11.65], [7.14, 2.91, 12.19], [5.1, 8.67, 12.89], [7.14, 0.21, 13.08], [7.14, 6.08, 14.15], [5.1, 2.8, 14.34], [7.14, 8.79, 15.03], [5.1, 5.08, 15.66], [7.14, 1.2, 15.83], [5.1, 11.13, 15.92], [5.1, 7.81, 17.07], [7.14, 3.94, 17.42], [7.14, 0.63, 18.57], [5.1, 10.55, 18.66], [7.14, 6.67, 18.82], [5.1, 2.96, 19.46], [7.14, 8.95, 20.15], [5.1, 5.67, 20.34], [5.1, 11.55, 21.41], [7.14, 3.08, 21.6], [5.1, 8.84, 22.29], [7.14, 0.79, 22.93], [5.1, 4.68, 23.09], [7.14, 6.5, 23.18], [7.14, 9.82, 24.33], [5.1, 1.93, 24.69], [5.1, 5.25, 25.83], [7.14, 7.08, 25.92], [5.1, 10.96, 26.09], [7.14, 2.91, 26.72], [5.1, 8.67, 27.41], [7.14, 0.21, 27.61], [7.14, 6.08, 28.67], [5.1, 2.8, 28.86], [7.14, 8.79, 29.56], [5.12, 5.08, 30.14], [7.15, 1.34, 30.19], [5.15, 11.37, 31.24], [5.02, 7.73, 31.37], [7.14, 3.93, 31.88], [7.12, 1.07, 35.33], [5.08, 10.87, 34.26], [7.14, 6.83, 33.06], [5.07, 3.38, 34.13], [7.14, 9.18, 34.24], [5.28, 6.24, 34.86], [0.85, 1.1, 53.64], [5.22, 1.1, 53.64], [7.12, 9.99, 53.26], [3.03, 7.72, 53.04], [5.18, 10.86, 52.73], [0.89, 10.86, 52.73], [7.12, 1.96, 52.63], [3.03, 11.35, 52.53], [1.56, 8.99, 51.59], [4.5, 8.99, 51.59], [0.48, 11.77, 50.83], [5.57, 11.76, 50.83], [7.12, 8.58, 50.17], [3.04, 10.59, 50.09], [5.08, 7.79, 49.74], [0.98, 7.79, 49.74], [7.11, 10.77, 49.34], [3.03, 1.13, 49.38], [1.54, 9.59, 48.54], [4.55, 9.61, 48.55], [0.45, 0.79, 47.81], [5.62, 0.78, 47.81], [7.12, 9.91, 47.03], [3.03, 7.84, 46.97], [5.08, 10.7, 46.63], [1.0, 10.7, 46.63], [7.13, 1.81, 46.31], [3.04, 11.49, 46.24], [1.52, 8.85, 45.47], [4.53, 8.88, 45.45], [0.46, 0.06, 44.73], [5.61, 0.04, 44.72], [7.12, 8.55, 43.94], [3.04, 10.63, 43.88], [5.08, 7.76, 43.55], [0.99, 7.76, 43.55], [7.11, 10.78, 43.22], [3.04, 1.1, 43.16], [1.54, 9.59, 42.37], [4.55, 9.61, 42.38], [0.45, 0.79, 41.64], [5.62, 0.78, 41.65], [7.12, 9.89, 40.75], [3.03, 7.84, 40.71], [5.08, 10.71, 40.51], [0.99, 10.71, 40.52], [7.12, 1.84, 40.18], [3.03, 11.45, 40.12], [1.48, 8.93, 39.18], [4.59, 8.92, 39.19], [0.42, 0.19, 38.73], [5.64, 0.19, 38.72], [7.12, 8.32, 37.68], [3.04, 10.69, 37.79], [5.02, 7.87, 37.22], [1.06, 7.88, 37.22], [7.12, 10.64, 37.43], [3.03, 1.1, 37.22], [1.14, 10.11, 36.42], [4.94, 10.1, 36.41], [0.85, 6.98, 53.64], [5.22, 6.98, 53.64], [7.12, 4.12, 53.26], [3.03, 1.84, 53.04], [5.18, 4.99, 52.73], [0.89, 4.98, 52.73], [7.12, 7.84, 52.63], [3.03, 5.47, 52.53], [1.56, 3.11, 51.59], [4.5, 3.11, 51.59], [0.48, 5.89, 50.83], [5.57, 5.89, 50.83], [7.12, 2.7, 50.17], [3.04, 4.72, 50.09], [5.08, 1.91, 49.74], [0.98, 1.91, 49.74], [7.11, 4.89, 49.34], [3.03, 7.0, 49.38], [1.54, 3.71, 48.54], [4.55, 3.73, 48.55], [0.45, 6.66, 47.81], [5.62, 6.65, 47.81], [7.12, 4.04, 47.03], [3.03, 1.96, 46.97], [5.08, 4.83, 46.63], [1.0, 4.82, 46.63], [7.13, 7.69, 46.31], [3.04, 5.61, 46.24], [1.52, 2.98, 45.47], [4.53, 3.0, 45.45], [0.46, 5.93, 44.73], [5.61, 5.92, 44.72], [7.12, 2.68, 43.94], [3.04, 4.75, 43.88], [5.08, 1.89, 43.55], [0.99, 1.89, 43.55], [7.11, 4.9, 43.22], [3.04, 6.98, 43.16], [1.54, 3.71, 42.37], [4.55, 3.73, 42.38], [0.45, 6.66, 41.64], [5.62, 6.65, 41.65], [7.12, 4.13, 40.85], [3.03, 1.96, 40.79], [5.07, 4.85, 40.45], [1.0, 4.85, 40.46], [7.12, 7.63, 40.05], [3.03, 5.63, 40.08], [1.53, 3.01, 39.3], [4.53, 3.01, 39.3], [0.5, 6.01, 38.5], [5.58, 6.01, 38.5], [7.11, 2.79, 37.95], [3.03, 4.83, 37.66], [5.06, 1.92, 37.46], [1.01, 1.92, 37.47], [7.12, 4.87, 37.11], [3.04, 7.08, 37.24], [1.31, 3.77, 36.39], [4.74, 3.77, 36.38]], "largest_force_eV_per_A": 0.026}, "notes_on_the_results": {"warnings": ["The joined cell has rearranged, moving an atom of S in PbBi₂S₄ by 2.3 Å, and another search could end elsewhere.", "The comparison with measurements had no search of the whole zone, and took every spin–orbit shift from r²SCAN, so it doesn't test how the edges of PbBi₂S₄ and LaYO₃ are found here."]}, "run_times": ["structure search with the learned potential PET-MAD and D3 (232 atoms): 475 s on 16 vCPUs (AMD EPYC).", "r²SCAN+rVV10 potentials and edges of a bulk crystal in our DFT code, 2 runs (20 to 28 atoms): 8 to 18 s each on 16 vCPUs (AMD EPYC, Intel Xeon).", "HSE06 band edges of a bulk crystal in our DFT code, 2 runs (20 to 28 atoms): 17 to 29 s each on 60 vCPUs (AMD EPYC).", "r²SCAN+rVV10 relaxation of a slab in our DFT code, 3 runs (112 to 232 atoms): 70 to 886 s each on 16 vCPUs (AMD EPYC, Intel Xeon).", "r²SCAN+rVV10 single point of a slab in our DFT code (232 atoms): 636 s on 60 vCPUs (Intel Xeon).", "r²SCAN+rVV10 single point of a slab in our DFT code, 2 runs (112 to 120 atoms): 76 to 88 s each on 16 vCPUs (AMD EPYC).", "HSE06 band edges of PbBi₂S₄, at listed points and over the zone, in our DFT code (28 atoms): 31 s on 16 vCPUs (AMD EPYC).", "HSE06 band edges of PbBi₂S₄ over the zone, without and with spin–orbit coupling, each started from r²SCAN, in our DFT code (28 atoms): 359 s on 16 vCPUs (Intel Xeon).", "HSE06 band edges of LaYO₃, at listed points and over the zone, in our DFT code (20 atoms): 23 s on 16 vCPUs (AMD EPYC)."]}